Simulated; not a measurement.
{"formula": "InSb4F13", "space_group": "I-4", "property": "Bader charges", "method": {"name": "r²SCAN, with Bader's analysis of the density", "program": "our DFT code", "known_error": "In our tests on over 100 crystals, our DFT code's and VASP's mean charges of an element differed by 0.01 e in the median, and by about 0.3 e at most, in perchlorates, where our DFT code's match a calculation with all the electrons."}, "notes": ["A Bader charge is not an oxidation state: in a salt it's usually smaller, and in an alloy it also counts how the atoms share the space.", "Our own script averages the atoms' charges, and gives any maximum of the density on a bond between two like atoms of a non-metal or metalloid to those atoms.", "The values leave out spin–orbit coupling.", "The remaining notes are on the crystal's structure and ground state.", "The gap of a halide in r²SCAN is typically 25 to 35% too narrow, by our tests."], "values": {"mean_charges_e": {"In": 0.99, "Sb": 2.24, "F": -0.77}, "mean_basin_volumes_Å3": {"In": 29.8, "Sb": 18.1, "F": 15.0}}, "structure": {"cell": {"a": 9.563, "c": 6.526}, "sites": [["In", "2a", 0, 0, 0], ["Sb", "8g", 0.0228, 0.2999, 0.4968], ["F", "2c", 0, 0.5, 0.25], ["F", "8g", 0.0715, 0.8494, 0.6578], ["F", "8g", 0.082, 0.3686, 0.9022], ["F", "8g", 0.0996, 0.7658, 0.2787]], "relaxed_in": "r²SCAN", "starting_structure": "a guess, made by putting other elements into another crystal's structure, and relaxing or resizing it with learned potentials"}, "ground_state": {"method": "r²SCAN", "program": "our DFT code", "energy_above_hull_meV_per_atom": 44, "magnetic_order": "none"}, "run_times": {"this_property": ["Our DFT code, r²SCAN single point with Bader charges (18 atoms, 160 k-points): 38 s on 4 vCPUs (AMD EPYC)."]}}